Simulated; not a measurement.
{"formula": "GdAu2(SO4)4", "space_group": "C2/m", "property": "band gap", "method": {"name": "HSE06, without phonons or spin–orbit coupling, but for the values that name the coupling", "program": "dft", "known_error": "We have no test on such magnets, and in our tests on 44 magnetic insulators of 3d metals HSE06 missed the measured gap by 0.7 eV on average."}, "notes": ["The least direct gap is taken within one spin.", "That is with the moments along c, and is only an estimate, since a magnet's band edges may be other states in the two methods.", "Coordinates of k are in the reciprocal axes of the conventional cell.", "The remaining notes are on the crystal's structure and ground state.", "r²SCAN can choose the wrong magnetic order, or give one to a crystal that really has none."], "caution": "The crystal's structure or ground state is in some doubt; see the notes after the results.", "values": {"band_gap_eV": 1.98, "gap_type": "indirect", "valence_top_at": "zone-boundary point k = (1, 0, −0.5)", "conduction_bottom_at": "zone-boundary point k = (0.5, 0.5, −0.5)", "least_direct_gap_eV": 2.08, "least_direct_gap_at": "zone-boundary point k = (0.5, 0.5, −0.5)", "band_gap_with_spin_orbit_eV": 1.94}, "structure": {"cell": {"a": 8.914, "b": 8.913, "c": 8.607, "beta": 108.51}, "sites": [["Gd", "2a", 0, 0, 0], ["Au", "2c", 0, 0, 0.5], ["Au", "2d", 0, 0.5, 0.5], ["S", "8j", 0.1715, 0.2512, 0.7415], ["O", "8j", 0.0241, 0.3497, 0.6789], ["O", "8j", 0.1409, 0.1594, 0.8682], ["O", "8j", 0.1854, 0.1584, 0.6035], ["O", "8j", 0.1879, 0.1555, 0.1996]], "relaxed_in": "r²SCAN", "starting_structure": "a guess, made by putting other elements into another crystal's structure, and relaxing or resizing it with learned potentials"}, "ground_state": {"method": "r²SCAN", "program": "dft", "energy_above_hull_meV_per_atom": 0, "band_gap_eV": 0.78, "band_gap_with_spin_orbit_eV": 0.74, "magnetic_order": "ferromagnetic", "kind_of_order_is_decided_in_this_method": false}, "notes_on_the_results": {"notes": ["Both edges belong to the majority spin.", "The gap with spin–orbit coupling is HSE06's, less the 0.04 eV that the coupling takes from the gap in r²SCAN on this structure.", "The remaining notes are on the crystal's structure and ground state.", "The magnetic order is undecided, since the lowest states are too close to rank with confidence."]}, "run_times": {"this_property": ["HSE06 single point with band energies (23 atoms, 30 k-points, bands at 6 k-points, spin-polarised): 76 s on 16 vCPUs (Intel Xeon)."]}}